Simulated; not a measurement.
{"material": "amorphous Si₅₆La₂₇Al₁₇ oxide", "family": "silicate, aluminate and oxynitride glasses", "design": {"Al": 17, "Mg": 0, "Sr": 0, "La": 27, "Y": 0, "Sc": 0, "Ta": 0, "Ti": 0, "nitrogen": 0}, "nominal_atomic_percent": {"Si": 20.14, "La": 9.71, "Al": 6.12, "O": 64.03}, "method": "One small cell of this glass, which a learned potential quenched from the melt. r²SCAN in the DFT code relaxed the atoms without spin, in a cell whose volume the potential had set, and HSE06 was run on the result. A gap lies between a cell's highest filled and lowest empty levels at Γ, so tail and defect states count. The formation energy is from the elements' crystals and O₂ and N₂ molecules, with no correction. The quench is many orders of magnitude faster than any real melt's, and the glass has no hydrogen or pores, so a deposited film may be denser or lighter. This composition may crystallise or unmix when it is really melted.", "check_against_measurements": "None of these values has been checked against measurements.", "atoms_in_the_cell": {"Al": 5, "La": 7, "O": 50, "Si": 16}, "shows_crystalline_order": false, "formation_energy_ev_per_atom": -3.156, "r2scan_gap_ev": 3.878, "hse06_gap_ev": 5.104, "relaxation": {"converged": true, "steps": 7, "energy_change_ev": -0.119, "largest_force_left_ev_per_angstrom": 0.06}, "structure_from_the_learned_potential": {"cubic_cell_side_angstrom": 10.405, "positions_angstrom": {"Al": [[9.761, 6.036, 4.29], [4.682, 7.293, 0.093], [7.562, 4.564, 8.094], [8.742, 1.841, 6.732], [7.365, 9.793, 6.088]], "La": [[7.802, 1.853, 0.864], [2.667, 6.308, 4.45], [0.203, 4.542, 7.023], [2.688, 3.736, 9.977], [0.687, 2.744, 2.846], [3.944, 9.526, 6.44], [6.261, 6.627, 5.006]], "O": [[0.59, 6.382, 5.442], [1.164, 10.304, 7.898], [6.231, 4.69, 6.952], [4.473, 0.068, 2.73], [2.801, 7.711, 7.208], [9.07, 8.949, 2.027], [6.867, 0.382, 9.887], [6.595, 8.664, 3.066], [5.934, 9.728, 7.52], [0.089, 1.934, 6.358], [8.802, 3.123, 2.926], [0.509, 4.064, 0.801], [5.071, 8.819, 9.801], [7.196, 4.371, 9.762], [10.104, 0.978, 1.722], [7.885, 2.234, 5.281], [0.631, 6.732, 0.673], [1.914, 3.755, 5.078], [10.032, 9.812, 10.086], [7.63, 7.973, 6.478], [8.466, 9.619, 4.611], [4.066, 6.236, 9.218], [1.757, 8.451, 9.579], [6.111, 6.516, 0.726], [2.812, 1.568, 4.023], [3.234, 7.36, 1.165], [8.339, 0.275, 7.198], [0.286, 5.46, 2.908], [9.964, 8.179, 7.989], [8.66, 3.271, 7.754], [7.542, 8.276, 9.063], [4.895, 2.642, 2.986], [4.346, 7.771, 4.942], [8.654, 5.596, 1.126], [6.946, 0.824, 2.59], [2.819, 2.095, 1.485], [9.002, 4.64, 5.053], [1.245, 9.099, 1.673], [3.806, 5.432, 6.689], [4.503, 5.286, 3.362], [5.895, 10.233, 5.006], [4.424, 3.114, 5.716], [1.805, 5.432, 8.4], [2.609, 1.432, 6.512], [8.456, 7.078, 3.813], [1.313, 2.563, 8.555], [6.404, 4.125, 1.635], [6.679, 4.287, 4.14], [8.57, 6.006, 7.9], [4.279, 3.387, 8.379]], "Si": [[3.087, 6.33, 7.949], [6.377, 9.468, 9.101], [8.101, 3.465, 4.324], [1.795, 7.884, 0.706], [2.947, 2.548, 5.342], [8.237, 8.65, 3.374], [4.728, 4.079, 7.026], [5.996, 10.201, 3.357], [0.484, 9.173, 8.856], [7.099, 5.284, 0.67], [10.268, 5.466, 1.311], [1.209, 1.444, 7.42], [5.514, 4.11, 3.003], [8.428, 7.638, 7.875], [3.771, 1.535, 2.657], [10.227, 9.836, 1.309]]}}, "structure_relaxed_by_dft": {"cubic_cell_side_angstrom": 10.405, "positions_angstrom": {"Al": [[9.752, 6.037, 4.301], [4.714, 7.34, 0.078], [7.56, 4.565, 8.096], [8.737, 1.848, 6.763], [7.406, 9.81, 6.055]], "La": [[7.808, 1.851, 0.864], [2.681, 6.339, 4.576], [0.202, 4.577, 7.052], [2.708, 3.686, 9.965], [0.674, 2.697, 2.858], [3.977, 9.544, 6.475], [6.272, 6.604, 4.974]], "O": [[0.565, 6.383, 5.47], [1.119, 10.315, 7.893], [6.25, 4.67, 6.935], [4.453, 0.063, 2.774], [2.782, 7.665, 7.101], [9.047, 8.94, 1.993], [6.927, 0.412, 9.871], [6.584, 8.671, 3.084], [5.919, 9.74, 7.55], [0.08, 1.959, 6.378], [8.805, 3.099, 2.933], [0.523, 4.036, 0.846], [5.081, 8.91, 9.876], [7.13, 4.416, 9.744], [10.107, 0.942, 1.717], [7.88, 2.238, 5.311], [0.625, 6.679, 0.639], [1.9, 3.77, 5.141], [10.011, 9.798, 10.065], [7.605, 7.988, 6.461], [8.498, 9.633, 4.581], [4.191, 6.329, 9.129], [1.721, 8.415, 9.524], [6.134, 6.572, 0.757], [2.803, 1.608, 4.046], [3.218, 7.325, 1.08], [8.356, 0.27, 7.2], [0.28, 5.477, 2.921], [9.937, 8.177, 7.95], [8.675, 3.277, 7.794], [7.521, 8.275, 9.055], [4.856, 2.655, 2.943], [4.399, 7.788, 4.965], [8.648, 5.558, 1.126], [6.931, 0.828, 2.593], [2.774, 2.02, 1.503], [9.007, 4.627, 5.055], [1.227, 9.049, 1.626], [3.83, 5.412, 6.673], [4.518, 5.296, 3.391], [5.917, 10.259, 5.014], [4.431, 3.088, 5.733], [1.888, 5.414, 8.432], [2.611, 1.444, 6.542], [8.455, 7.086, 3.793], [1.314, 2.56, 8.566], [6.362, 4.148, 1.62], [6.68, 4.25, 4.125], [8.556, 6.014, 7.885], [4.316, 3.386, 8.392]], "Si": [[3.13, 6.34, 7.925], [6.389, 9.497, 9.124], [8.105, 3.451, 4.338], [1.771, 7.843, 0.644], [2.942, 2.566, 5.377], [8.233, 8.662, 3.357], [4.749, 4.064, 7.026], [5.989, 10.209, 3.371], [0.448, 9.162, 8.827], [7.082, 5.308, 0.671], [10.262, 5.441, 1.33], [1.203, 1.45, 7.416], [5.508, 4.107, 3.002], [8.395, 7.644, 7.855], [3.749, 1.519, 2.678], [10.216, 9.806, 1.282]]}}, "run_times": ["a learned potential's quench at 7 K/ps in LAMMPS, 4 melts to a run, 4 runs (403 atoms): 3,891 to 4,609 s each on 4 vCPUs (AMD EPYC).", "a learned potential's quench of 6 small cells in LAMMPS (78 atoms): 191 s on 4 vCPUs (AMD EPYC).", "r²SCAN relaxation, 6 runs (78 to 83 atoms): 29 to 55 s each on 16 vCPUs (AMD EPYC, Intel Xeon).", "r²SCAN single point, 6 runs (78 to 83 atoms): 7 to 20 s each on 16 vCPUs (AMD EPYC, Intel Xeon).", "HSE06 single point, 6 runs (78 to 83 atoms): 13 to 32 s each on 16 vCPUs (AMD EPYC, Intel Xeon)."]}